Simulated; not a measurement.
{"series": "incorporation of an adatom, as the dopant changes (its sublattice: anion sites; crystal: InP; face: (110); cover: none)", "what_changes": "the dopant", "about": "These values are gathered from the members' own records, and the series may have further members that aren't given here. A pair of members is compared in the methods that have both. The methods disagree on it if two put it in opposite orders, each by more than any stated margin, and it's otherwise too close to tell if one is within that margin. Signs are counted likewise. A percentage is null where the mean size is within the margin. Agreement between methods doesn't show that they're right.", "quantities": [{"quantity": "the incorporation energy, in eV", "methods_and_checks": ["Plane-wave PAW DFT on slabs in the DFT code, with no zero-point terms. A learned potential proposed the structures, r²SCAN+rVV10 converged them, and any other method is a single point on those. This sort of energy hasn't been checked against measurements. RPBE has no dispersion term, so can put a state that dispersion binds, as it does a large adsorbed molecule, far too high. The methods' agreement is therefore also counted without it."], "members": [{"member": "Bi", "r²SCAN+rVV10": 0.58, "HSE06-D3(BJ)": 0.54, "rev-vdW-DF2": 0.5, "RPBE": 0.49}, {"member": "N", "note": "Its own record lists a doubt.", "r²SCAN+rVV10": 0.32, "HSE06-D3(BJ)": 0.41, "rev-vdW-DF2": 0.34, "RPBE": 0.34}, {"member": "Te", "r²SCAN+rVV10": 0.15, "HSE06-D3(BJ)": 0.17, "rev-vdW-DF2": 0.12, "RPBE": 0.16, "ωB97M-V": 0.26}], "agreement": {"margin": 0.03, "all methods but RPBE": {"on_each_member's_sign": {"agree": 3, "disagree": 0}, "on_each_pair's_order": {"agree": 3, "disagree": 0}}, "all methods": {"on_each_member's_sign": {"agree": 3, "disagree": 0}, "on_each_pair's_order": {"agree": 3, "disagree": 0}}, "HSE06-D3(BJ) against r²SCAN+rVV10": {"on_each_member's_sign": {"agree": 3, "disagree": 0}, "on_each_pair's_order": {"agree": 3, "disagree": 0}, "mean_difference": 0.0233, "mean_absolute_difference_as_percent_of_the_mean_size": 14.3, "mean_absolute_difference_in_changes_between_members_as_percent_of_their_mean_size": 30.2}, "rev-vdW-DF2 against r²SCAN+rVV10": {"on_each_member's_sign": {"agree": 3, "disagree": 0}, "on_each_pair's_order": {"agree": 3, "disagree": 0}, "mean_difference": -0.03, "mean_absolute_difference_as_percent_of_the_mean_size": 12.4, "mean_absolute_difference_in_changes_between_members_as_percent_of_their_mean_size": 23.3}, "RPBE against r²SCAN+rVV10": {"on_each_member's_sign": {"agree": 3, "disagree": 0}, "on_each_pair's_order": {"agree": 3, "disagree": 0}, "mean_difference": -0.02, "mean_absolute_difference_as_percent_of_the_mean_size": 11.4, "mean_absolute_difference_in_changes_between_members_as_percent_of_their_mean_size": 25.6}}}]}